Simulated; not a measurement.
{"formula": "Al7Se10", "space_group": "R32", "property": "Bader charges", "method": {"name": "r²SCAN+rVV10, with Bader's analysis of the density", "program": "our DFT code", "known_error": "In our tests on over 100 crystals, our DFT code's and VASP's mean charges of an element differed by 0.01 e in the median, and by about 0.3 e at most, in perchlorates, where our DFT code's match a calculation with all the electrons."}, "notes": ["Sites are numbered by element in the order of the structure's list, and are given only where an element's atoms differ by 0.05 e or more.", "A Bader charge is not an oxidation state: in a salt it's usually smaller, and in an alloy it also counts how the atoms share the space.", "Our own script averages the atoms' charges, and gives any maximum of the density on a bond between two like atoms of a non-metal or metalloid to those atoms.", "The remaining notes are on the crystal's structure and ground state.", "The gap in r²SCAN+rVV10 is typically 20 to 30% too narrow, by our tests."], "structure": {"cell": {"a": 13.341, "c": 16.745}, "sites": [["Al", "6c", 0, 0, 0.0766], ["Al", "18f", 0.006, 0.5901, 0.7491], ["Al", "18f", 0.0789, 0.8846, 0.2716], ["Se", "6c", 0, 0, 0.3268], ["Se", "9d", 0.4174, 0, 0], ["Se", "9e", 0.8207, 0, 0.5], ["Se", "18f", 0.0317, 0.5664, 0.3912], ["Se", "18f", 0.0607, 0.1913, 0.1322]], "relaxed_in": "r²SCAN+rVV10", "starting_structure": "a guess, made by putting other elements into another crystal's structure, and relaxing or resizing it with learned potentials"}, "values": {"mean_charges_e": {"Al": 2.17, "Se": -1.48}, "charges_of_unlike_sites_e": {"Al1": 1.91, "Al2": 2.22, "Al3": 2.21, "Se1": -1.49, "Se2": -1.42, "Se3": -1.42, "Se4": -1.51, "Se5": -1.51}, "mean_basin_volumes_Å3": {"Al": 6.6, "Se": 37.9}, "electrons_outside_the_atoms_per_formula_unit": 0.39}, "ground_state": {"method": "r²SCAN+rVV10", "program": "our DFT code", "energy_above_hull_meV_per_atom": 6, "magnetic_order": "none"}, "notes_on_the_results": {"notes": ["The density has maxima away from the nuclei, whose 0.39 electrons per formula unit belong to no atom."]}, "run_times": {"this_property": ["Our DFT code, r²SCAN+rVV10 single point with Bader charges (34 atoms, 54 k-points): 41 s on 16 vCPUs (AMD EPYC)."]}}